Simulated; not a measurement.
{"property": "local vibrational modes of a defect", "host": "zircon, ZrSiO₄", "formula": "ZrSiO4", "defect": "La on a site of Zr paired with P on a site of Si", "symbol": "La_Zr–P_Si", "charge": "0", "space_group_of_the_host": "I4_1/amd", "series": ["Local modes of P on a site of Si paired with another defect, in zircon, ZrSiO₄", "Local modes of La_Zr–P_Si in zircon, ZrSiO₄, by charge", "Local modes of La_Zr–P_Si(0) across hosts"], "method": "Every value is calculated by DFT, and not measured, in the plane-wave PAW program VASP 6.6.1, and is in the meta-GGA r²SCAN unless it's under another method's name. The cell has 96 sites, on the lattice of r²SCAN in our DFT code, with one mean-value k-point, a cutoff of 500 eV and the PAW files La_GW, O_GW_new, P_GW, Si and Zr_sv_GW. Each run began with a rough one in PBEsol. The form and spin that it starts from were the lowest at this charge in HSE06, in a search of many sites, shapes and spins in our DFT code, on an earlier build, in which this charge is stable for some Fermi levels. That leaves out states whose carrier spreads into the host's bands. Such a search misses a lower form in about 4% of cases. r²SCAN relaxed that start, and moved the light atom (P#1) by ±0.02 Å along three axes. The other force constants began as the perfect supercell's in r²SCAN, with guessed springs for new bonds. Those that a local mode needs were then calculated, by further moves along it, until at least 95% of it lay along calculated moves. That analysis is by our own code. To compare methods, the screened hybrid HSE06 and the GGAs PBEsol and RPBE were each set to relax the defect in that cell, and to move it there along the highest of those modes, up to three (only the highest of a degenerate set), allowing for a small change in their shape. All keep that one lattice. Each method's own would change its values. There is no dispersion term, spin–orbit coupling, temperature or zero-point expansion of the lattice.", "lab_check": "For modes of heavier atoms, r²SCAN passed a check against 45 measured lines in semiconductors, with none in an oxide. It found no mode for one. Its harmonic values of the rest were 2.0% off on average and 9% at worst, and its changes between defects in one host were 8% off, with the right sign in 269 of the 270 that were over 3%. HSE06 was about 2% off, and PBEsol and RPBE 3 to 4% too low. Over both H and heavier atoms, 45 isotope shifts were 4.6% off. Most of the measured lines were read in abstracts, reviews and tables, and no mode in a gap of the host's bands was among them.", "known_error": "In 95 defects in oxides, nitrides and other crystals with wide gaps, a cell of about twice this size changed local modes by 0.5% on average and 2.6% at most, but for one that relaxed otherwise. A 2×2×2 k-mesh changed those of about 120 defects by 0.2% on average and 3% at most. Harder PAW files at 950 eV changed 115 defects' modes by 0.5% on average and 7% at most. Moving every atom changed three defects' by at most 0.2%. A mode near a band's edge can count as local in one cell and not in another, and one can be missed if it's weakly localised, above all in a gap, or if it lies mostly on a displaced neighbour. Under 1,000 cm⁻¹ HSE06's values, which come from its forces, are now and then rough. ", "definitions": "A local mode here lies outside the perfect crystal's phonon bands (over 1% above their top, or in a gap and 2.5% clear of them), and has at least 30% of its kinetic energy on the light atoms and their neighbours. The defect's other atoms may have modes of their own, which are given apart, and only where they were calculated and lie over 2% above the bands. The point group is that of the atoms within about 3 Å of the defect, to 0.05 Å. Modes that it makes degenerate are given as one, at their mean, since the cell's shape and its k-points can split them, and can lower the point group too. Wavenumbers are harmonic unless they're called anharmonic, and are for each element's commonest isotope. Whether a mode shows in infrared absorption or Raman scattering isn't calculated. A light atom's force constants and own wavenumbers are with every other atom held, along its three principal axes, and aren't lines of a spectrum. Its quartiles are those of the wavenumbers among which its kinetic energy along that axis is shared once all atoms move. Inside the host's bands these are rough, since they rest mostly on the perfect crystal's force constants, and are no sharp lines. A small v is a vacancy.", "structure_in_r²SCAN": {"shape": "One La lies on an 8-fold site of Zr, with 8 O at 2.30 to 2.51 Å. One P lies on a 4-fold site of Si, with 4 O at 1.52 to 1.54 Å. Those two atoms are 3.09 Å apart.", "point_group": "C2v", "atoms_Å": {"P#1": "0.000 0.000 0.000", "O#2": "1.228 0.000 -0.903", "O#3": "-1.228 0.000 -0.903", "O#4": "0.000 1.189 0.983", "O#5": "-0.001 -1.189 0.982", "La#6": "0.000 0.000 -3.089"}, "largest_force_left_eV/Å": 0.009}, "electrons_in_r²SCAN": {"net_spin_μB": 0, "least_gap_within_one_spin_at_the_k_point_eV": 5.1, "energies_of_other_net_spins_above_it_unrelaxed_eV": {"2 μB": 5.19}}, "top_of_the_host's_phonon_bands_in_r²SCAN": "1104 cm⁻¹, from the force constants of a perfect cell of 180 sites. Those lack the long-range field of the longest longitudinal optical waves, which may lie higher, or in a gap. Without that field a gap among the optical bands can also close, and a mode in it then isn't listed.", "local_modes": [{"r²SCAN_wavenumber_cm⁻¹": 1130, "degeneracy": 1, "lies": "2% above the host's phonon bands, but so near them that the longest longitudinal optical waves, which the cell lacks, may reach it", "shares_of_its_kinetic_energy": {"P#1": 0.26, "O#2": 0.1, "O#3": 0.1, "O#5": 0.08, "O#4": 0.08}, "moves_for_a_longest_of_1": {"P#1": "-0.01 0.00 1.00", "O#2": "0.71 0.00 -0.52", "O#3": "-0.70 0.00 -0.51", "O#4": "0.00 -0.61 -0.48", "O#5": "0.00 0.62 -0.48"}, "changes_of_bonds_with_those_moves": {"P#1–O#2": 1.47, "P#1–O#3": 1.45, "P#1–O#5": -1.42, "P#1–O#4": -1.41}, "direction_of_P#1's_move": "0° from the c axis", "by_method_cm⁻¹": {"r²SCAN": 1130, "HSE06": 1139, "PBEsol": 1105, "RPBE": 1112}, "methods'_range_as_%_of_their_mean": 3.0}], "light_atoms_in_r²SCAN": [{"atom": "P#1", "neighbours_Å": {"O#2": 1.524, "O#3": 1.524, "O#5": 1.542, "O#4": 1.542}, "principal_axes": [{"axis": "0.00 0.00 1.00", "force_constant_eV/Å²": 73.3, "own_wavenumber_cm⁻¹": 802, "quartiles_cm⁻¹": [360, 650, 1130]}, {"axis": "-1.00 0.00 0.00", "force_constant_eV/Å²": 63.8, "own_wavenumber_cm⁻¹": 748, "quartiles_cm⁻¹": [260, 550, 1070]}, {"axis": "0.00 1.00 0.00", "force_constant_eV/Å²": 55.6, "own_wavenumber_cm⁻¹": 699, "quartiles_cm⁻¹": [310, 550, 1040]}]}], "bonds_by_method_Å": {"mean from P#1 to O#2, O#3, O#5 and O#4": {"r²SCAN": 1.533, "HSE06": 1.533, "PBEsol": 1.544, "RPBE": 1.545}}, "host_crystal": {"primitive_cell_Å": ["3.3114 3.3114 2.9940", "-3.3114 -3.3114 2.9940", "3.3114 -3.3114 -2.9940"], "supercell_matrices": {"96 sites": [[2, 0, 0], [0, 2, 0], [0, 0, 2]]}}, "run_times": ["r²SCAN relaxation, force constants and local modes, in VASP, in the small cell (96 atoms): 4,686 s on 16 vCPUs (Intel Xeon).", "HSE06 relaxation and displacements, in VASP, in the small cell (96 atoms): 3,059 s on 32 vCPUs (AMD EPYC).", "PBEsol relaxation and displacements, in VASP, in the small cell (96 atoms): 552 s on 16 vCPUs (Intel Xeon).", "RPBE relaxation and displacements, in VASP, in the small cell (96 atoms): 684 s on 16 vCPUs (AMD EPYC).", "r²SCAN single point at another spin, in VASP, in the small cell (96 atoms): 497 s on 16 vCPUs (AMD EPYC)."]}